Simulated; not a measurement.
{"film": "amorphous In–Ga oxide (In:Ga = 1:2)", "defect": "one added F", "series": "Added F atoms in amorphous In–Ga oxide (In:Ga = 1:2), from site to site", "method": "Plane-wave PAW DFT in our DFT code, at the one k-point (¼, ¼, ¼) and at the film's own fixed lattice. r²SCAN found the structures, with the middle of a smooth cutoff at 330 eV in the searches and then at 540 eV. HSE06, DD-PBE0 and HISS are single points at those structures, at 510 eV. DD-PBE0 has 1/ε∞ = 0.284 of exact exchange, by the film's calculated ε∞, and HISS is a double range-separated hybrid. An even number of electrons was relaxed without spin, and then tested for a lower magnetic state in r²SCAN, but not in the hybrids. \"HSE06, relaxed\" is no single point, but has each structure converged again in HSE06. At each charge DFT relaxed starting structures about the site. Where a first round of those gave a form of the wanted sort, with an even number of electrons, a learned potential proposed more. The lowest form of that sort was taken, which needn't be the lowest in the cell. Where hops were searched, it then settled, step by step, into any lower minimum that it reaches with its charge kept, either over less than 0.2 eV or, if that minimum is no hop away, by a way no higher than its lowest hop. The film wasn't annealed about it. Only the ion F⁻ was searched, between the film's atoms or in the place of an O that it pushes out. The first starts lay within about 3.5 Å of the chosen O, and were followed wherever they relaxed to. A hop moves the defect by over 1.5 Å, or changes which anions are bonded to each other. It keeps its charge all the way, and in r²SCAN has a barrier back of at least 0.15 eV. Ways on which the charge leaves for a band weren't aimed at, and don't count. A move of under 2.5 Å counts only if the ion both loses a metal and gains one. Changing places with an O was hardly searched. A hop may only cross the void that it's in, and leaving that can take several times as much, so the lowest doesn't show how mobile it is. A hop's barrier is r²SCAN's highest saddle over the start, with no zero-point energy or correction for images. Where it has several, those within 0.1 eV of that one were tested too, and some lower ones, as where its prefactor is large. Its rate adds the waiting time over any of them that lengthens the wait by a quarter or more in some method. An untested one may still be the slowest. A rate is along that one way, and counts no time in any minimum but the start. A hop's end may fall further. A single hop may be undone, so these aren't the activation energies of diffusion. Climbing-image nudged elastic bands (NEBs) ran towards the likeliest neighbouring minima. A saddle was sought at each hump, and any that converged was relaxed down both sides, until saddles, or NEBs with no hump, joined the two ends, or a few rounds had run. The lowest hops found are given, with each sort of end in turn. Rates are from harmonic transition-state theory with quantum modes and no thermal expansion, times Skodje and Truhlar's tunnelling factor for a parabolic barrier. A prefactor is one saddle's rate divided by exp(−barrier/kT), so it includes the zero-point energy, which the barrier leaves out. Every method's rate has r²SCAN's prefactor, in which any other mode within 15 cm⁻¹ of zero counts as 15. The modes are the whole cell's, at the lower cutoff. Structures and charges are r²SCAN's. A way that was still unjoined after a few rounds of NEBs was dropped, unless those put it under every joined hop, in which case more were run. In, Ga and Zn count as bonded to O, F or N within 2.65, 2.35 and 2.5 Å, and to Cl within 0.35 more. Two anions are bonded within 2.1 Å, or 2.3 with Cl. A metal's count of O leaves out an added O₂. Its bond to O is broken or made if it passes that length by 0.15 Å on both sides.", "film's_making": "The film is modelled by 8 cubic, periodic and stoichiometric cells of 180 atoms, with no surface and no hydrogen of their own. A learned potential cooled each from a melt, at 10 K/ps from 1,900 to 700 K, at no pressure. r²SCAN relaxed the cells to zero pressure, though a cube keeps a shear stress of about 1 GPa, and aged them: it put a vacancy (neutral, and +2) or a proton at each O, or a hydride beside each metal atom, relaxed, undid that and relaxed again, and kept any form that was over 0.04 eV lower with no O–O or metal–metal bond. A wider search can still find lower ones. A sputtered or ALD film isn't made so, and its structure may differ.", "known_errors": "At 14 sites of seven such defects in two compositions, r²SCAN's search was repeated with about twice the starts and paths. Two, of F and Cl in an O's place, found lower starts and hadn't ended. Of the others' 14 lowest barriers, eight stayed within 0.05 eV, and six fell, by 3 to 23%, so a lower hop is often missed. Converged again in cells four times as large, in r²SCAN at the lower cutoff, 13 barriers moved by 0.06 eV (root mean square; 4% of their mean), and one of them by about 20%. Another, which moves 26 atoms, didn't converge there. At the same structures, 94 r²SCAN barriers, none of them O₂'s, differed in VASP by 0.05 eV (root mean square; 4% of their mean), and the oxide ion's by 9%. Against the RPA at the same structures, 131 barriers of F, Cl, N₂ and the oxide ion differed by 8% in r²SCAN, 4% in HSE06, 5% in DD-PBE0 and 14% in HISS (root mean squares, over their mean of 1.3 eV). These defects' prefactors weren't tested, and nor was the harmonic approximation.", "lab_check": "We know of no measured barrier or rate that is surely this defect's, so these values are unchecked.", "cell": {"atoms": "In24 Ga48 O108", "side_Å": 13.1, "film's_density_g/cm³": 5.82}, "site": "cell 2, site 166, an O that was chosen at random, apart from its cell's others", "charges": [{"charge": "−1", "start": {"it_is": "a fluoride ion", "its_anions": [{"atom": "F", "its_metals_(and_how_many_O_each_has)": "In at 2.10 Å (5 O), In at 2.10 Å (4 O)", "Bader_charge_e": -0.78}]}, "search": "21 relaxations at neighbouring places, 21 NEBs and 21 saddles, some of which may be the same", "hops": [{"hop": "F moves to another place", "its_move_Å": 2.56, "its_metals": {"kept": "none", "lost": "In2", "gained": "InGa"}, "saddles_on_the_way": 2, "film's_change": {"furthest_move": "F by 2.56 Å", "move_over_0.5_Å": "1 F, 2 In and 3 O", "bonds_broken": "3 In–O and 1 Ga–O", "bonds_made": "4 In–O and 1 Ga–O"}, "saddle": {"its_unstable_mode_moves_most": "F", "its_anions": [{"atom": "F", "its_metals_(and_how_many_O_each_has)": "Ga at 1.94 Å (4 O), In at 2.43 Å (5 O), In at 2.62 Å (5 O)", "Bader_charge_e": -0.8}], "atoms_within_3.5_Å_of_the_moving_F_xyz": "F 0.00 0.00 0.00; Ga 1.05 -0.48 -1.55; In -2.04 0.63 -1.15; O -1.57 1.89 0.46; O -0.48 0.24 -2.50; In 0.06 1.99 1.70; O 1.27 -2.17 -0.80; O 2.32 0.85 -1.39; O 0.03 0.29 2.85; O 2.24 -1.34 2.00; In -0.34 -3.38 -0.79", "imaginary_wavenumber_cm⁻¹": 90}, "end": {"it_is": "a fluoride ion", "its_anions": [{"atom": "F", "its_metals_(and_how_many_O_each_has)": "Ga at 1.94 Å (4 O), In at 2.10 Å (4 O)", "Bader_charge_e": -0.79}]}, "end_over_the_start_eV": {"r²SCAN": 0.24, "HSE06": 0.33, "DD-PBE0": 0.37, "HISS": 0.5}, "barrier_eV": {"r²SCAN": 0.43, "HSE06": 0.56, "DD-PBE0": 0.63, "HISS": 0.85, "HSE06, relaxed": 0.55}, "barrier's_range_across_methods": {"eV": 0.42, "percent_of_their_mean": 70}, "zero-point_change_eV": -0.08, "rates": {"100 °C": {"prefactor_THz": 72.0, "log10_of_the_rate_per_second": {"r²SCAN": 8.1, "HSE06": 6.3, "DD-PBE0": 5.4, "HISS": 2.4, "HSE06, relaxed": 6.4}, "range_in_decades": 5.7}, "250 °C": {"prefactor_THz": 51.0, "log10_of_the_rate_per_second": {"r²SCAN": 9.6, "HSE06": 8.3, "DD-PBE0": 7.7, "HISS": 5.5, "HSE06, relaxed": 8.4}, "range_in_decades": 4.1}, "400 °C": {"prefactor_THz": 44.0, "log10_of_the_rate_per_second": {"r²SCAN": 10.4, "HSE06": 9.4, "DD-PBE0": 8.9, "HISS": 7.3, "HSE06, relaxed": 9.5}, "range_in_decades": 3.1}}, "notes": ["At the end, relaxing in HSE06 led to another structure, with a move of 0.6 Å, so that has no value."]}, {"hop": "F moves to another place", "its_move_Å": 2.41, "its_metals": {"kept": "none", "lost": "In2", "gained": "Ga2"}, "saddles_on_the_way": 1, "film's_change": {"furthest_move": "F by 2.41 Å", "move_over_0.5_Å": "1 F, 1 Ga and 1 In", "bonds_broken": "2 Ga–O", "bonds_made": "1 In–O and 1 Ga–O"}, "saddle": {"its_unstable_mode_moves_most": "Ga", "its_anions": [{"atom": "F", "its_metals_(and_how_many_O_each_has)": "Ga at 1.93 Å (4 O)", "Bader_charge_e": -0.8}], "atoms_within_3.5_Å_of_the_moving_F_xyz": "F 0.00 0.00 0.00; Ga -1.15 -1.39 -0.69; Ga 2.20 0.42 0.71; O 0.50 -1.88 -1.47; O 1.57 2.05 0.51; O -0.71 0.32 2.56; O -2.41 -1.09 0.67; O 1.88 -0.78 2.03; Ga -1.33 -1.50 2.23; In 0.03 2.40 1.87; O -1.41 2.91 0.38; O -0.62 -2.95 1.25; O -2.30 -1.05 -2.20; O 3.37 0.28 -0.64", "imaginary_wavenumber_cm⁻¹": 128}, "end": {"it_is": "a fluoride ion", "its_anions": [{"atom": "F", "its_metals_(and_how_many_O_each_has)": "Ga at 1.91 Å (3 O), Ga at 2.03 Å (4 O)", "Bader_charge_e": -0.78}]}, "end_over_the_start_eV": {"r²SCAN": 0.83, "HSE06": 0.89, "DD-PBE0": 0.92, "HISS": 1.0, "HSE06, relaxed": 0.87}, "barrier_eV": {"r²SCAN": 1.1, "HSE06": 1.14, "DD-PBE0": 1.16, "HISS": 1.24, "HSE06, relaxed": 1.12}, "barrier's_range_across_methods": {"eV": 0.15, "percent_of_their_mean": 13}, "zero-point_change_eV": -0.05, "rates": {"100 °C": {"prefactor_THz": 61.0, "log10_of_the_rate_per_second": {"r²SCAN": -1.0, "HSE06": -1.6, "DD-PBE0": -1.9, "HISS": -3.0, "HSE06, relaxed": -1.4}, "range_in_decades": 2.0}, "250 °C": {"prefactor_THz": 52.0, "log10_of_the_rate_per_second": {"r²SCAN": 3.2, "HSE06": 2.8, "DD-PBE0": 2.5, "HISS": 1.8, "HSE06, relaxed": 2.9}, "range_in_decades": 1.4}, "400 °C": {"prefactor_THz": 49.0, "log10_of_the_rate_per_second": {"r²SCAN": 5.5, "HSE06": 5.2, "DD-PBE0": 5.0, "HISS": 4.4, "HSE06, relaxed": 5.3}, "range_in_decades": 1.1}}}], "barriers_of_the_other_hops_that_were_found,_in_r²SCAN_at_the_lower_cutoff_eV": [1.1, 2.06, 2.24, 2.29]}], "note_on_the_runs": "A run of rough relaxations has up to four, with the time of all and the steps of the longest.", "run_times": ["rough r²SCAN relaxations of a search, in our DFT code, 6 runs (181 atoms): 244 to 1,201 s each on 4 vCPUs (AMD EPYC, AMD EPYC 9755, Intel Xeon).", "rough r²SCAN bands, with their saddles and descents, in our DFT code, 21 runs (181 atoms): 175 to 9,138 s each on 4 vCPUs (AMD EPYC, AMD EPYC 9755, Intel Xeon).", "r²SCAN saddle search and single point, in our DFT code, 2 runs (181 atoms): 402 to 427 s each on 8 vCPUs (AMD EPYC, Intel Xeon).", "single points in HSE06, DD-PBE0, HISS, with the search for lower states, in our DFT code, 4 runs (181 atoms): 39 to 51 s each on one H100.", "HSE06 saddle search and single point, in our DFT code, 2 runs (181 atoms): 30 to 31 s each on one H100.", "r²SCAN relaxation and single point, in our DFT code, 2 runs (181 atoms): 197 to 351 s each on 8 vCPUs (AMD EPYC).", "HSE06 relaxation and single point, in our DFT code, 2 runs (181 atoms): 22 to 26 s each on one H100.", "the whole cell's rough r²SCAN force constants, by finite differences, in our DFT code, 3 runs (181 atoms): 232 to 247 s each on one H100."]}